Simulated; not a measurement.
{"material": "P6₃/mmc MoSe₂(0001) on P6₃/mmc MoS₂(0001)", "family": "junctions of semiconductors and insulators", "design": {"substrate": "MoS2", "film": "MoSe2", "fit": 1}, "method": "One abrupt interface between two stoichiometric slabs in vacuum, at 0 K, with the film strained to the substrate. Indices are on the axes of each space group's standard setting. Each crystal was relaxed beforehand in r²SCAN+rVV10 in VASP. The learned potential PET-MAD ranked its faces and endings, and with D3 chose the arrangement, and but for magnetic metals and some other magnets set the film's thinning and inner displacements and each slab's far face, which DFT holds as they are. r²SCAN+rVV10 in our DFT code (PAW, 480 eV, dipole correction) relaxed up to 6 Å on each side of the interface, and the same atoms of each slab alone, for up to three pairs of endings. The values are those of the pair with the highest work of separation less the cost of its two cuts, which is the potential's less what the bare slabs gain in DFT. Band edges are those of the unstrained bulk crystals in HSE06, plus any spin–orbit shift from r²SCAN in VASP, lined up by the atoms' potentials in each slab's middle, and followed to the interface along any field there.", "check_against_measurements": {"summary": "The valence offsets were compared with published measurements on 103 pairs, whatever face was measured, and the conduction offsets on 40, many of them derived from measured gaps. They were 0.91 and 0.93 eV off (root mean square). Half of the valence offsets were within 0.38 eV, but 19 missed by over 1 eV, and the worst by 3.9 eV. Sorted afterwards, those with a face that is said to be made neutral by a partly filled plane, or with a warning of a field, did no better than predicting no change, and those with a gap of over 6 eV were about 1.2 eV off. The work and the dipole are unchecked. About a fifth of the library was added after this comparison: most of its magnets, ordered alloys and semimetals, every crystal of over 24 atoms, and those with Pr, Nd or a noble gas.", "properties": {"valence offset": {"bar": "missed, with a mean error in a change of 0.92 eV, against a bar of 0.35 and 1.76 for predicting no change", "least_change_taken_as_resolved": "0.95 eV"}, "conduction offset": {"bar": "missed, with a mean error in a change of 0.70 eV, against a bar of 0.35 and 1.42 for predicting no change", "least_change_taken_as_resolved": "0.95 eV"}}}, "warnings": ["Nothing tests how far the two crystals would react in time, or whether this interface could be grown. Other faces, endings or oxygen contents can give very different values."], "substrate": {"formula": "MoS2", "space_group": "P6_3/mmc", "lattice_lengths_A": [3.175, 3.175, 12.402], "face": "(0001)", "cells_in_the_ending": 1, "outer_planes_before_relaxing": "S, Mo at 1.6 Å", "on_the_relaxed_bare_face": "each element's outermost atom lies at a depth of 0.0 Å for S and 1.6 Å for Mo", "hse06_gap_eV": 1.45, "r2scan_rvv10_gap_without_spin_orbit_coupling_eV": 1.01, "spin_orbit_coupling_included": true, "bare_ionisation_energy_eV": 5.73, "bare_electron_affinity_eV": 4.29}, "film": {"formula": "MoSe2", "space_group": "P6_3/mmc", "lattice_lengths_A": [3.31, 3.31, 13.126], "face": "(0001)", "cells_in_the_ending": 1, "outer_planes_before_relaxing": "Se, Mo at 1.7 Å", "on_the_relaxed_bare_face": "each element's outermost atom lies at a depth of 0.0 Å for Se and 1.7 Å for Mo", "note": "The lattice lengths are the unstrained crystal's, and the bare levels the strained film's.", "hse06_gap_eV": 1.4, "r2scan_rvv10_gap_without_spin_orbit_coupling_eV": 1.0, "spin_orbit_coupling_included": true, "bare_ionisation_energy_eV": 5.21, "bare_electron_affinity_eV": 3.81}, "fit": "1 cell of MoSe₂(0001) on 1 of MoS₂(0001), with [2-1-10] along [11-20], in 8.7 Å² and 24 atoms; the film is strained by −4.1% and −4.1% in the plane and +2.5% along its normal", "values": {"valence_offset_eV": 0.48, "conduction_offset_eV": 0.43, "work_of_separation_J_per_m2": 0.39, "shortest_distance_across_A": 3.62, "interface_dipole_eV": -0.05, "alignment": "staggered (type II), with the lower conduction edge in MoS₂ and the higher valence edge in MoSe₂"}, "standard_errors": {}, "definitions": {"valence_offset_eV": "The film's valence edge less the substrate's.", "conduction_offset_eV": "The film's conduction edge less the substrate's.", "work_of_separation_J_per_m2": "The energy to part the interface into two relaxed slabs, with the film still strained.", "shortest_distance_across_A": "The shortest distance between an atom of the substrate and one of the film.", "interface_dipole_eV": "How far joining raises the film's levels against the substrate's, from where a common vacuum level puts them."}, "search": ["the learned potential PET-MAD, with D3's dispersion, relaxed 32 placings, and has a work of separation of 0.49 J/m² for this one", "MoS₂ ends, before relaxing and in one cell of its face, in S, Mo at 1.6 Å", "MoSe₂ ends, before relaxing and in one cell of its face, in Se, Mo at 1.7 Å"], "other_endings": [], "bonding": "shortest distance across 3.62 Å (Se–S, the film's atom first); contacts within 1.17 times their covalent radii and 0.7 Å of both atoms' shortest: none", "structure": {"cell_A": [[3.175, 0.0, 0.0], [-1.587, 2.749, 0.0], [0.0, 0.0, 61.44]], "symbols": "S Mo S S Mo S S Mo S S Mo S Se Mo Se Se Mo Se Se Mo Se Se Mo Se", "substrate_atoms": 12, "positions_from_the_learned_potential_A": [[1.59, 0.92, 6.6], [-0.0, 1.83, 8.16], [1.59, 0.92, 9.71], [-0.0, 1.83, 12.76], [1.59, 0.92, 14.32], [-0.0, 1.83, 15.88], [1.59, 0.92, 18.97], [-0.0, 1.83, 20.52], [1.59, 0.92, 22.08], [0.01, 1.85, 25.1], [1.59, 0.93, 26.66], [0.01, 1.85, 28.21], [0.01, 0.01, 54.84], [1.59, 0.93, 53.13], [0.0, 0.01, 51.44], [1.59, 0.93, 48.12], [0.0, 0.01, 46.42], [1.59, 0.93, 44.72], [0.0, 0.02, 41.4], [1.59, 0.94, 39.7], [-0.0, 0.02, 37.99], [1.6, 0.91, 34.7], [-1.58, 2.75, 33.0], [1.6, 0.91, 31.3]], "relaxed_positions_A": [[1.59, 0.92, 6.6], [-0.0, 1.83, 8.16], [1.59, 0.92, 9.71], [0.0, 1.83, 12.76], [1.59, 0.92, 14.32], [0.0, 1.83, 15.88], [1.59, 0.92, 18.97], [0.0, 1.83, 20.52], [1.59, 0.92, 22.08], [0.01, 1.84, 25.11], [1.59, 0.93, 26.66], [0.01, 1.84, 28.21], [0.01, 0.01, 54.85], [1.59, 0.93, 53.15], [0.0, 0.01, 51.45], [1.59, 0.93, 48.14], [0.0, 0.01, 46.43], [1.59, 0.93, 44.73], [0.0, 0.02, 41.41], [1.59, 0.93, 39.71], [-0.0, 0.02, 38.01], [1.6, 0.92, 34.75], [-1.58, 2.75, 33.04], [1.6, 0.92, 31.34]], "largest_force_eV_per_A": 0.014}, "notes_on_the_results": {"warnings": ["In the slab of MoSe₂, the elements' potentials have shifted from the bulk's by amounts that differ by 0.26 eV, and their mean places its edges."]}, "run_times": ["structure search with the learned potential PET-MAD and D3 (24 atoms): 55 s on 16 vCPUs (AMD EPYC).", "r²SCAN+rVV10 potentials and edges of a bulk crystal in our DFT code, 2 runs (6 atoms): 5 s each on 16 vCPUs (AMD EPYC, Intel Xeon).", "HSE06 band edges of a bulk crystal in our DFT code, 2 runs (6 atoms): 6 to 9 s each on 16 vCPUs (AMD EPYC).", "r²SCAN+rVV10 relaxation of a slab in our DFT code, 3 runs (12 to 24 atoms): 19 to 73 s each on 16 vCPUs (Intel Xeon).", "r²SCAN+rVV10 single point of a slab in our DFT code, 3 runs (12 to 24 atoms): 12 to 60 s each on 16 vCPUs (Intel Xeon)."]}